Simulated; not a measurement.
{"formula": "K2Y2Sb2S9", "space_group": "Pba2", "property": "orbital make-up of the electronic states", "method": {"name": "r²SCAN, with Löwdin's projections of the states", "program": "our DFT code", "known_error": "In our tests on 61 crystals, our DFT code and VASP agreed within 0.05 eV on a centre and 1 point on a share nine times in ten, but another choice of orbitals often changes a share by 10 to 60% of itself, and typically moves a centre by 0.1 eV, or by 0.3 for an early metal's d and 0.7 for a metal's p."}, "notes": ["Our DFT code projects the states on free atoms' orbitals, made orthogonal by Löwdin's method, and our own script averages over energy, so counts and shares are approximate.", "A shell's centre is the mean energy of the middle 80% of its filled states, over all its element's atoms, and its marks are the means around their 10% and 90% points. Its count includes its share of the bonds, so a formally empty shell has one too.", "Energies are from the valence-band top, and states are counted down to −17 eV. A shell may have gaps between its marks, so its centre is a mean and needn't be a level. Weight in a distant band can pull a mark far out, and the centre too.", "The shares of the highest filled and the lowest empty state are means over any states that are degenerate with them. Those within 0.3 eV can differ, since a flatter band nearby can outweigh that state.", "The rest of the states lies in shells that aren't named, such as most elements' outer s, or in no orbital, as between the atoms. Most metals' empty p shells aren't projected on, so their neighbours' counts and shares take in part of that weight.", "The d shell of Y is wide enough to take in part of the neighbours' states, so its weight in the filled states can be too high.", "These states are calculated without spin–orbit coupling, which would split Sb 5p.", "The remaining notes are on the crystal's structure and ground state.", "The gap in r²SCAN is typically 20 to 30% too narrow, by our tests."], "structure": {"cell": {"a": 11.016, "b": 16.724, "c": 4.016}, "sites": [["K", "4c", 0.2149, 0.442, 0], ["Y", "4c", 0.1143, 0.7055, 0.002], ["Sb", "4c", 0.0574, 0.1187, 0.4476], ["S", "2a", 0, 0, 0.0304], ["S", "4c", 0.0106, 0.3744, 0.4973], ["S", "4c", 0.1185, 0.2175, 0.0078], ["S", "4c", 0.1482, 0.8224, 0.4954], ["S", "4c", 0.1753, 0.5932, 0.5104]], "relaxed_in": "r²SCAN", "starting_structure": "a guess, made by putting other elements into another crystal's structure, and relaxing or resizing it with learned potentials"}, "values": {"filled_shells": {"K 3p": {"electrons_per_atom": 6.0, "centre_eV": -13.47, "lower_mark_eV": -13.7, "upper_mark_eV": -13.2}, "Y 4d": {"electrons_per_atom": 1.8, "centre_eV": null, "lower_mark_eV": null, "upper_mark_eV": -1.1}, "Sb 5s": {"electrons_per_atom": 1.8, "centre_eV": -8.27, "lower_mark_eV": -13.5, "upper_mark_eV": -1.1}, "Sb 5p": {"electrons_per_atom": 2.4, "centre_eV": null, "lower_mark_eV": null, "upper_mark_eV": -1.5}, "S 3p": {"electrons_per_atom": 4.6, "centre_eV": -2.74, "lower_mark_eV": -5.3, "upper_mark_eV": -0.9}}, "shares_within_0.3_eV_of_the_valence_band_top_percent": {"S 3p": 73, "Sb 5s": 13, "Sb 5p": 8, "Y 4d": 1, "the rest": 4}, "shares_within_0.3_eV_of_the_conduction_band_bottom_percent": {"S 3p": 46, "Sb 5p": 29, "Y 4d": 6, "Sb 5s": 2, "the rest": 16}, "shares_of_the_highest_filled_state_percent": {"S 3p": 78, "Sb 5s": 16, "Sb 5p": 3, "the rest": 3}, "shares_of_the_lowest_empty_state_percent": {"Sb 5p": 38, "S 3p": 36, "Y 4d": 10, "Sb 5s": 1, "the rest": 16}}, "ground_state": {"method": "r²SCAN", "program": "our DFT code", "energy_above_hull_meV_per_atom": 0, "magnetic_order": "none"}, "notes_on_the_results": {"notes": ["Part of Y 4d lies far down, among the s bands, which pull its lower mark down to −12.6 eV, and can pull its centre too, which comes out at −3.78 eV, so neither is given as a value.", "Part of Sb 5p lies far down, among the s bands, which pull its lower mark down to −12.4 eV, and can pull its centre too, which comes out at −4.61 eV, so neither is given as a value.", "The highest energy at which K 3p holds most of the states is −13.30 eV, with no empty range between that and the next filled states."]}, "run_times": {"this_property": ["Our DFT code, r²SCAN single point with density of states (30 atoms, 54 k-points, 280-point k-mesh for the density of states): 3.7 min on 16 vCPUs (Intel Xeon)."]}}